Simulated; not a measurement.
{"property": "nucleation of a metal on a surface: a small cluster, flat against heaped", "metal": "Zn", "atoms": 2, "substrate": "bare β-Mo₂N(001)", "series": ["Zn clusters on bare β-Mo₂N(001), by the number of atoms", "Clusters of 2 atoms on bare β-Mo₂N(001), by the metal", "Clusters of 2 Zn atoms, by the substrate"], "slab": "The slab was cut from the bulk crystal, with 4 atomic layers. The lowest 2 are held at the bulk's places. Its cell has 96 atoms. In r²SCAN+rVV10 this slab is slightly lower with weak magnetic moments, which may be an artefact of the functional.", "method": "Plane-wave PAW DFT, with a dipole correction, a 3×3 k-mesh and 0.15 eV of Gaussian smearing, from which the energies are extrapolated to none. PBEsol (cutoff 510 eV) chose the structures. r²SCAN+rVV10 (510 eV) and RPBE (510 eV) relaxed those again wherever they give a value, with no wider search. All are on r²SCAN+rVV10's lattice. In the DFT code each final energy had a search for lower electronic states with collinear spins, which doesn't try every magnetic order. There is no spin–orbit, zero-point or thermal term, and no vibrations were calculated. The free atom is in each method's lowest state, which needn't be the real atom's.", "search": "The learned potentials PET-MAD-S v1.6.0 and PET-OMat-S v1.0.0 (with D3) and a third one relaxed 366 random, grown and altered starts, and any that split or came within 4.3 Å of its periodic image was dropped. PBEsol at 450 eV on a 2×2 k-mesh shifted off Γ began to relax 5 of their low structures, and went on with 2, of which 2 had the full settings. A potential also chose some of the relaxations' steps, but every structure here ends on DFT's own forces (at most 0.06 eV/Å, or 0.08 in the other relaxed methods).", "definitions": "A cluster is heaped if an atom sits on top of others, or stands over 1.2 Å above one and clearly further from the slab, so an upright one counts. Any other is called flat, and can be tilted, puckered or even three-dimensional. Either may be a saddle. One under which a bond of the slab has parted counts apart, as reacted. Reactions, alloying and defects weren't searched for. But for their difference, the energies are of the lower of flat and heaped, and a positive binding is a gain.", "known_errors": "This method missed our own marks against measurements. In r²SCAN+rVV10, dimers' binding on metals had a median error of 47% (0.09 eV; always guessing the measured median gives 34%), too strong in 6 of 14, with the right sign in 10 of 11 changes over 0.1 eV. Lone atoms' binding, nearly all on metals, had a median error of 26% (0.53 eV; always guessing the measured median gives 15%), too strong in 21 of 26, with the right sign in 48 of 62 changes over 0.1 eV. Whether the flat cluster of six is the lower gave the observed wetting in 50 of 59 pairs, and wrongly said 'wets' in 9 and 'does not wet' in 0, while guessing that metals alone are wetted gets 50. No nitride, silica or passivated face was among these. A search of twice the effort from another seed, on 25 random pairs of this sort, ended over 0.1 eV lower for 8 of 129 structures and as much higher for 1 (by at most 1.2 eV, or 11% of that one's binding against free atoms). It found 6 forms that the first hadn't, and missed 3. With a denser mesh (and a metal one layer thicker) or a wider sheet, the binding per atom of 12 clusters of four against free atoms moved by at most 0.09 eV (2%). Heaped less flat moved by at most 0.11 eV (10% of its mean size), but for one case whose new search missed the lowest heap, by 2.0 eV.", "doubts": ["Some of these results are doubtful; see the notes after them."], "energies_eV": {"heaped less flat, for the whole cluster (positive if flat is lower)": {"PBEsol": 0.82, "r²SCAN+rVV10": 0.93, "RPBE": 0.27}, "binding per atom, against lone adatoms": {"PBEsol": -0.26, "r²SCAN+rVV10": -0.19, "RPBE": -0.19}, "binding of the last atom, against a lone adatom": {"PBEsol": -0.52, "r²SCAN+rVV10": -0.39, "RPBE": -0.38}, "energy per atom over the bulk metal": {"PBEsol": 0.06, "r²SCAN+rVV10": 0.08, "RPBE": 0.1}, "binding per atom, against free atoms": {"PBEsol": 1.52, "r²SCAN+rVV10": 1.6, "RPBE": 0.64}}, "agreement_on_the_sign": {"heaped less flat, for the whole cluster (positive if flat is lower)": "all 3 methods agree", "binding per atom, against lone adatoms": "all 3 methods agree"}, "structures_in_PBEsol": {"surface_cell_ang": [[12.01, 0.0], [0.0, 12.01]], "flat": {"shape": "a line", "raised_atoms": 0, "distances_between_neighbours_ang": [2.72], "each_atom's_nearest_in_the_slab_ang": ["N 2.09", "Mo 2.63, Mo 2.67, Mo 2.68, Mo 2.71"], "heights_over_the_clean_slab's_highest_atom_but_H_ang": [1.73, 1.32], "largest_move_of_a_slab_atom_but_H_ang": 0.34, "bader_charge_e": -0.06, "atoms'_Hirshfeld_moments_muB": [0.0, 0.0], "moment_of_the_cell_muB": 0.0, "work_function_eV": 4.15, "binding_within_the_cluster_lifted_off_and_frozen_eV": 0.11, "binding_of_that_frozen_cluster_to_the_slab_eV": 2.92, "distance_to_its_periodic_image_ang": 9.3, "atoms_from_its_middle_ang": ["Zn 0.02 -1.34 0.21", "Zn -0.02 1.34 -0.21"], "nearest_slab_atoms_ang": ["N 0.00 -1.57 -1.87", "Mo 1.59 -0.02 -1.79", "Mo -1.52 -0.07 -1.90", "Mo -1.50 2.93 -1.78", "Mo 1.45 2.93 -1.84", "Mo 1.47 -3.05 -1.89", "Mo -1.55 -3.09 -1.79", "N -3.07 1.47 -1.57", "N 3.07 1.47 -1.54", "Mo 0.02 1.47 -3.58"]}, "heaped": {"shape": "a line", "raised_atoms": 1, "distances_between_neighbours_ang": [2.52], "each_atom's_nearest_in_the_slab_ang": ["Mo 4.51", "Mo 2.66, Mo 2.66, Mo 2.67, Mo 2.69"], "heights_over_the_clean_slab's_highest_atom_but_H_ang": [3.83, 1.34], "largest_move_of_a_slab_atom_but_H_ang": 0.07, "bader_charge_e": -0.1, "atoms'_Hirshfeld_moments_muB": [0.0, 0.0], "moment_of_the_cell_muB": 0.0, "work_function_eV": 3.87, "binding_within_the_cluster_lifted_off_and_frozen_eV": 0.03, "binding_of_that_frozen_cluster_to_the_slab_eV": 2.19, "distance_to_its_periodic_image_ang": 12.0, "atoms_from_its_middle_ang": ["Zn 0.12 0.14 1.24", "Zn -0.12 -0.14 -1.24"], "nearest_slab_atoms_ang": ["Mo 1.39 -1.64 -2.85", "Mo -1.62 1.37 -2.85", "Mo -1.60 -1.62 -2.91", "Mo 1.37 1.35 -2.92", "N -3.16 -0.13 -2.64", "N -0.11 -3.19 -2.64", "N 2.93 -0.14 -2.63", "N -0.12 2.91 -2.63", "Mo -0.12 -0.14 -4.63"]}}, "lone_adatom": {"binding_against_the_free_atom_eV": {"PBEsol": 1.78, "r²SCAN+rVV10": 1.8, "RPBE": 0.83}, "in_PBEsol": {"each_atom's_nearest_in_the_slab_ang": ["Mo 2.65, Mo 2.65, Mo 2.66, Mo 2.66"], "heights_over_the_clean_slab's_highest_atom_but_H_ang": [1.3], "largest_move_of_a_slab_atom_but_H_ang": 0.07, "bader_charge_e": -0.14, "atoms'_Hirshfeld_moments_muB": [0.0], "moment_of_the_cell_muB": 0.0, "work_function_eV": 4.04}}, "free_atom's_unpaired_electrons": {"PBEsol": 0.0, "r²SCAN+rVV10": 0.0, "RPBE": 0.0}, "bulk_metal_cohesive_energy_eV": {"PBEsol": 1.58, "r²SCAN+rVV10": 1.69, "RPBE": 0.74}, "clean_slab_in_PBEsol": {"work_function_eV": 3.91}, "notes_on_the_results": {"doubts": ["The clean slab is magnetic in r²SCAN+rVV10, which may be an artefact, and the energies there include whatever of that magnetism the metal quenches."]}, "run_times": ["relaxations with a learned potential, and not DFT, 4 runs (97 to 98 atoms): 2 to 15 s each on one shared H100.", "search for a cluster's structures on the learned potential PET-MAD-S v1.6.0, 2 runs (97 to 98 atoms): 233 to 815 s each on 8 vCPUs (AMD EPYC).", "search for a cluster's structures on the learned potential PET-OMat-S v1.0.0, 2 runs (97 to 98 atoms): 142 to 389 s each on 8 vCPUs (AMD EPYC).", "PBEsol points of a first look at a cluster, in the DFT code, 3 runs (97 to 98 atoms): 11 to 17 s each on one H100.", "PBEsol points of a first look at a cluster (first steps chosen on PET-OMat-S v1.0.0, corrected to them), in the DFT code, 6 runs (97 to 98 atoms): 17 to 20 s each on one H100.", "PBEsol points that relax a cluster, in the DFT code, 2 runs (98 atoms): 9 to 10 s each on one H100.", "PBEsol points that relax a cluster, with the search for lower states, in the DFT code, 2 runs (98 atoms): 33 to 36 s each on one H100.", "r²SCAN+rVV10 points that relax a cluster, with the search for lower states, in the DFT code, 2 runs (98 atoms): 59 to 88 s each on one H100.", "RPBE points that relax a cluster, with the search for lower states, in the DFT code, 2 runs (98 atoms): 53 to 62 s each on one H100.", "PBEsol single points of a cluster lifted off its slab, with the search for lower states, in the DFT code, 2 runs (2 atoms): 8 to 15 s each on one H100.", "r²SCAN+rVV10 relaxation of a clean slab (96 atoms): 4,029 s on 16 vCPUs (AMD EPYC).", "PBEsol relaxation of a clean slab, 2 runs (96 atoms): 168 to 531 s each on 16 vCPUs (AMD EPYC).", "test of whether clusters break a slab's bonds, on the learned potential PET-MAD-S v1.6.0 (100 atoms): 171 s on 4 vCPUs (AMD EPYC).", "test of whether clusters break a slab's bonds, on the learned potential PET-OMat-S v1.0.0 (100 atoms): 131 s on 4 vCPUs (AMD EPYC).", "drawing of a cluster's random starts, 14 runs (97 to 102 atoms): 3 to 5 s each on 4 vCPUs (AMD EPYC).", "PBEsol points of a first look at a cluster (first steps chosen on PET-MAD-S v1.6.0, corrected to them), in the DFT code (97 atoms): 19 s on one H100.", "PBEsol points that relax a cluster, with the search for lower states (first steps chosen on PET-OMat-S v1.0.0, corrected to them), in the DFT code (97 atoms): 39 s on one H100.", "r²SCAN+rVV10 points that relax a cluster, with the search for lower states (first steps chosen on PET-OMat-S v1.0.0, corrected to them), in the DFT code (97 atoms): 65 s on one H100.", "RPBE relaxation of a clean slab, 2 runs (96 atoms): 236 to 641 s each on 16 vCPUs (AMD EPYC).", "RPBE points that relax a cluster, with the search for lower states (first steps chosen on PET-OMat-S v1.0.0, corrected to them), in the DFT code (97 atoms): 48 s on one H100.", "PBEsol single point of a clean slab, with the search for lower states, in the DFT code (96 atoms): 425 s on 16 vCPUs (AMD EPYC).", "PBEsol states of a free atom in the DFT code (1 atoms): 13 s on 8 vCPUs (AMD EPYC).", "PBEsol relaxation of a bulk metal in the DFT code (2 atoms): 9 s on 8 vCPUs (AMD EPYC).", "r²SCAN+rVV10 single point of a clean slab, with the search for lower states, in the DFT code (96 atoms): 1,066 s on 16 vCPUs (AMD EPYC).", "r²SCAN+rVV10 states of a free atom in the DFT code (1 atoms): 29 s on 8 vCPUs (AMD EPYC).", "r²SCAN+rVV10 relaxation of a bulk metal in the DFT code (2 atoms): 12 s on 8 vCPUs (AMD EPYC).", "RPBE single point of a clean slab, with the search for lower states, in the DFT code (96 atoms): 553 s on 16 vCPUs (AMD EPYC).", "RPBE states of a free atom in the DFT code (1 atoms): 15 s on 8 vCPUs (AMD EPYC).", "RPBE relaxation of a bulk metal in the DFT code (2 atoms): 10 s on 8 vCPUs (AMD EPYC)."]}